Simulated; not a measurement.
{"series": "Interstitials diffusing along the Σ5 (310)[001] symmetric tilt boundary of CoSi2 (fluorite)", "what_changes": "the moving element", "about": "These values are gathered from the members' own records, and the series may have further members that aren't given here. A pair of members is compared in the methods that have both. The methods disagree on it if two put it in opposite orders, each by more than any stated margin, and it's otherwise too close to tell if one is within that margin. Signs are counted likewise. A percentage is null where the mean size is within the margin. Agreement between methods doesn't show that they're right.", "quantities": [{"quantity": "migration barrier in the easiest direction, in eV", "methods_and_checks": ["r²SCAN forms and saddles in the DFT code, from a learned potential's search, with the other methods as single points on those structures, scaled to their own lattices. They're at 0 K, with one defect in a small periodic cell. Each migration barrier counts from the lowest state in its own cell, so a boundary that binds the mover can have a higher one than the crystal and still carry more. A migration barrier leaves out the cost of forming the defect. Antisites weren't sought beside a guest, while one of the host's own defects stands for any small group that was found with that atom less or more. Too few measurements could be compared to pass or fail our migration barriers in conducting compounds. The mean error of r²SCAN was 1.56 eV for 3 loosely measured activation energies of guests in films of TiN (205% of their size, with all of ours too high). Such measurements disagree widely, and a film may have open gaps between its grains. "], "members": [{"member": "H as an interstitial", "r²SCAN": 0.89, "PBEsol": 0.79, "RPBE": 0.74}, {"member": "B as an interstitial", "note": "In the perfect crystal its lowest form is B on Co and what that has displaced, which in r²SCAN is 1.61 eV under the lowest listed one with no antisite. For B as an interstitial, at the boundary: its route along [001] passes a form with an atom on another element's site, and such routes weren't sought systematically.", "r²SCAN": 1.76, "PBEsol": 1.64, "RPBE": 1.5}, {"member": "C as an interstitial", "note": "In the perfect crystal its lowest form is C on Co and what that has displaced, which in r²SCAN is 0.90 eV under the lowest listed one with no antisite.", "r²SCAN": 1.66, "PBEsol": 1.6, "RPBE": 1.47}, {"member": "O as an interstitial", "r²SCAN": 1.45, "PBEsol": 1.36, "RPBE": 1.41}, {"member": "F as an interstitial", "note": "For F as an interstitial, at the boundary: its lowest form also has Si of the clean cell over 0.7 Å from any site, as when the guest pushes an atom aside or takes its place. Its routes don't pass that form, so its barriers assume equilibrium between the forms, and leaving it may take more.", "r²SCAN": 1.83, "PBEsol": 1.67, "RPBE": 1.66}, {"member": "the Si interstitial", "note": "At the boundary its lowest form is Si on Co and what that has displaced, which in r²SCAN is 0.06 eV under the lowest listed one with no antisite. In the perfect crystal its lowest form is Si on Co and what that has displaced, which in r²SCAN is 0.97 eV under the lowest listed one with no antisite. For the Si interstitial, at the boundary: its lowest form has an atom on another element's site, and might come apart. For the Si interstitial, at the boundary: its route along [001] passes a form with an atom on another element's site, and such routes weren't sought systematically.", "r²SCAN": 1.39, "PBEsol": 1.46, "RPBE": 1.21}, {"member": "the Co interstitial", "r²SCAN": 2.14, "PBEsol": 2.24, "RPBE": 2.04}], "agreement": {"margin": 0.05, "all methods": {"on_each_member's_sign": {"agree": 7, "disagree": 0}, "on_each_pair's_order": {"agree": 18, "disagree": 1, "too_close_to_tell": 2}}, "PBEsol against r²SCAN": {"on_each_member's_sign": {"agree": 7, "disagree": 0}, "on_each_pair's_order": {"agree": 18, "disagree": 1, "too_close_to_tell": 2}, "mean_difference": -0.0514, "mean_absolute_difference_as_percent_of_the_mean_size": 6.3, "mean_absolute_difference_in_changes_between_members_as_percent_of_their_mean_size": 24.3}, "RPBE against r²SCAN": {"on_each_member's_sign": {"agree": 7, "disagree": 0}, "on_each_pair's_order": {"agree": 20, "disagree": 0, "too_close_to_tell": 1}, "mean_difference": -0.156, "mean_absolute_difference_as_percent_of_the_mean_size": 9.8, "mean_absolute_difference_in_changes_between_members_as_percent_of_their_mean_size": 17.6}}}, {"quantity": "segregation energy of the lowest state, in eV (negative where it's bound)", "methods_and_checks": [{"for": ["H as an interstitial", "B as an interstitial", "C as an interstitial", "O as an interstitial", "the Co interstitial"], "about": "r²SCAN forms and saddles in the DFT code, from a learned potential's search, with the other methods as single points on those structures, scaled to their own lattices. They're at 0 K, with one defect in a small periodic cell. Each migration barrier counts from the lowest state in its own cell, so a boundary that binds the mover can have a higher one than the crystal and still carry more. A migration barrier leaves out the cost of forming the defect. Antisites weren't sought beside a guest, while one of the host's own defects stands for any small group that was found with that atom less or more. Too few measurements could be compared to pass or fail our migration barriers in conducting compounds. The mean error of r²SCAN was 1.56 eV for 3 loosely measured activation energies of guests in films of TiN (205% of their size, with all of ours too high). Such measurements disagree widely, and a film may have open gaps between its grains. "}, {"for": ["F as an interstitial", "the Si interstitial"], "about": "r²SCAN forms and saddles in the DFT code, from a learned potential's search, with the other methods as single points on those structures, scaled to their own lattices. They're at 0 K, with one defect in a small periodic cell. Each migration barrier counts from the lowest state in its own cell, so a boundary that binds the mover can have a higher one than the crystal and still carry more. A migration barrier leaves out the cost of forming the defect. Antisites weren't sought beside a guest, while one of the host's own defects stands for any small group that was found with that atom less or more. Too few measurements could be compared to pass or fail our migration barriers in conducting compounds. The mean error of r²SCAN was 1.56 eV for 3 loosely measured activation energies of guests in films of TiN (205% of their size, with all of ours too high). Such measurements disagree widely, and a film may have open gaps between its grains. The perfect crystal's energy, from which a segregation energy counts, is corrected to a cell of 324 sites, by r²SCAN's change there, in every method. "}], "members": [{"member": "H as an interstitial", "r²SCAN": -0.84, "PBEsol": -0.76, "RPBE": -0.7}, {"member": "B as an interstitial", "note": "In the perfect crystal its lowest form is B on Co and what that has displaced, which in r²SCAN is 1.61 eV under the lowest listed one with no antisite. For B as an interstitial, at the boundary: its route along [001] passes a form with an atom on another element's site, and such routes weren't sought systematically. For B as an interstitial, in the perfect crystal: its lowest form has an atom on another element's site, and might come apart. Such forms weren't sought systematically, so other cells may have one that was missed. In r²SCAN, at the relaxations' settings, it lies 1.57 eV under the lowest relaxed form with none, from which its barriers would be that much lower. Its routes don't pass that form, so its barriers assume equilibrium between the forms, and leaving it may take more. For B as an interstitial, in the perfect crystal: its route in any direction passes a form with an atom on another element's site, and such routes weren't sought systematically. For B as an interstitial, in the perfect crystal: its lowest form also has Co of the clean cell over 0.7 Å from any site, as when the guest pushes an atom aside or takes its place.", "r²SCAN": -1.08, "PBEsol": -0.88, "RPBE": -1.03}, {"member": "C as an interstitial", "note": "In the perfect crystal its lowest form is C on Co and what that has displaced, which in r²SCAN is 0.90 eV under the lowest listed one with no antisite. For C as an interstitial, in the perfect crystal: its lowest form has an atom on another element's site, and might come apart. Such forms weren't sought systematically, so other cells may have one that was missed. In r²SCAN, at the relaxations' settings, it lies 0.82 eV under the lowest relaxed form with none, from which its barriers would be that much lower. Its routes don't pass that form, so its barriers assume equilibrium between the forms, and leaving it may take more. For C as an interstitial, in the perfect crystal: its lowest form also has Co of the clean cell over 0.7 Å from any site, as when the guest pushes an atom aside or takes its place."}, {"member": "O as an interstitial", "r²SCAN": -1.5, "PBEsol": -1.54, "RPBE": -1.52}, {"member": "F as an interstitial", "note": "For F as an interstitial, at the boundary: its lowest form also has Si of the clean cell over 0.7 Å from any site, as when the guest pushes an atom aside or takes its place. Its routes don't pass that form, so its barriers assume equilibrium between the forms, and leaving it may take more. For F as an interstitial, in the perfect crystal: its lowest form also has Co of the clean cell over 0.7 Å from any site, as when the guest pushes an atom aside or takes its place. Its routes don't pass that form, so its barriers assume equilibrium between the forms, and leaving it may take more.", "r²SCAN": -1.48, "PBEsol": -1.29, "RPBE": -1.36}, {"member": "the Si interstitial", "note": "At the boundary its lowest form is Si on Co and what that has displaced, which in r²SCAN is 0.06 eV under the lowest listed one with no antisite. In the perfect crystal its lowest form is Si on Co and what that has displaced, which in r²SCAN is 0.97 eV under the lowest listed one with no antisite. For the Si interstitial, at the boundary: its lowest form has an atom on another element's site, and might come apart. For the Si interstitial, at the boundary: its route along [001] passes a form with an atom on another element's site, and such routes weren't sought systematically. For the Si interstitial, in the perfect crystal: its lowest form has an atom on another element's site, and might come apart.", "PBEsol": -1.26, "RPBE": -1.05}, {"member": "the Co interstitial", "r²SCAN": -0.19, "PBEsol": -0.13, "RPBE": -0.27}]}, {"quantity": "migration barrier in the easiest direction less the perfect crystal's, in eV", "methods_and_checks": ["r²SCAN forms and saddles in the DFT code, from a learned potential's search, with the other methods as single points on those structures, scaled to their own lattices. They're at 0 K, with one defect in a small periodic cell. Each migration barrier counts from the lowest state in its own cell, so a boundary that binds the mover can have a higher one than the crystal and still carry more. A migration barrier leaves out the cost of forming the defect. Antisites weren't sought beside a guest, while one of the host's own defects stands for any small group that was found with that atom less or more. Too few measurements could be compared to pass or fail our migration barriers in conducting compounds. The mean error of r²SCAN was 1.56 eV for 3 loosely measured activation energies of guests in films of TiN (205% of their size, with all of ours too high). Such measurements disagree widely, and a film may have open gaps between its grains. "], "members": [{"member": "H as an interstitial", "r²SCAN": 0.68, "PBEsol": 0.48, "RPBE": 0.52}, {"member": "B as an interstitial", "note": "In the perfect crystal its lowest form is B on Co and what that has displaced, which in r²SCAN is 1.61 eV under the lowest listed one with no antisite. For B as an interstitial, at the boundary: its route along [001] passes a form with an atom on another element's site, and such routes weren't sought systematically. For B as an interstitial, in the perfect crystal: its lowest form has an atom on another element's site, and might come apart. Such forms weren't sought systematically, so other cells may have one that was missed. In r²SCAN, at the relaxations' settings, it lies 1.57 eV under the lowest relaxed form with none, from which its barriers would be that much lower. Its routes don't pass that form, so its barriers assume equilibrium between the forms, and leaving it may take more. For B as an interstitial, in the perfect crystal: its route in any direction passes a form with an atom on another element's site, and such routes weren't sought systematically. For B as an interstitial, in the perfect crystal: its lowest form also has Co of the clean cell over 0.7 Å from any site, as when the guest pushes an atom aside or takes its place.", "r²SCAN": -0.66, "PBEsol": -0.75, "RPBE": -0.58}, {"member": "C as an interstitial", "note": "In the perfect crystal its lowest form is C on Co and what that has displaced, which in r²SCAN is 0.90 eV under the lowest listed one with no antisite. For C as an interstitial, in the perfect crystal: its lowest form has an atom on another element's site, and might come apart. Such forms weren't sought systematically, so other cells may have one that was missed. In r²SCAN, at the relaxations' settings, it lies 0.82 eV under the lowest relaxed form with none, from which its barriers would be that much lower. Its routes don't pass that form, so its barriers assume equilibrium between the forms, and leaving it may take more. For C as an interstitial, in the perfect crystal: its lowest form also has Co of the clean cell over 0.7 Å from any site, as when the guest pushes an atom aside or takes its place.", "r²SCAN": 0.14, "PBEsol": 0.06, "RPBE": 0.29}, {"member": "O as an interstitial", "r²SCAN": 0.29, "PBEsol": 0.47, "RPBE": 0.53}, {"member": "F as an interstitial", "note": "For F as an interstitial, at the boundary: its lowest form also has Si of the clean cell over 0.7 Å from any site, as when the guest pushes an atom aside or takes its place. Its routes don't pass that form, so its barriers assume equilibrium between the forms, and leaving it may take more. For F as an interstitial, in the perfect crystal: its lowest form also has Co of the clean cell over 0.7 Å from any site, as when the guest pushes an atom aside or takes its place. Its routes don't pass that form, so its barriers assume equilibrium between the forms, and leaving it may take more.", "r²SCAN": 0.26, "PBEsol": 0.2, "RPBE": 0.3}, {"member": "the Si interstitial", "note": "At the boundary its lowest form is Si on Co and what that has displaced, which in r²SCAN is 0.06 eV under the lowest listed one with no antisite. In the perfect crystal its lowest form is Si on Co and what that has displaced, which in r²SCAN is 0.97 eV under the lowest listed one with no antisite. For the Si interstitial, at the boundary: its lowest form has an atom on another element's site, and might come apart. For the Si interstitial, at the boundary: its route along [001] passes a form with an atom on another element's site, and such routes weren't sought systematically. For the Si interstitial, in the perfect crystal: its lowest form has an atom on another element's site, and might come apart.", "r²SCAN": -1.64, "PBEsol": -1.32, "RPBE": -1.4}, {"member": "the Co interstitial", "r²SCAN": -0.56, "PBEsol": -0.35, "RPBE": -0.29}], "agreement": {"margin": 0.05, "all methods": {"on_each_member's_sign": {"agree": 7, "disagree": 0}, "on_each_pair's_order": {"agree": 18, "disagree": 0, "too_close_to_tell": 3}}, "PBEsol against r²SCAN": {"on_each_member's_sign": {"agree": 7, "disagree": 0}, "on_each_pair's_order": {"agree": 19, "disagree": 0, "too_close_to_tell": 2}, "mean_difference": 0.04, "mean_absolute_difference_as_percent_of_the_mean_size": 27.0, "mean_absolute_difference_in_changes_between_members_as_percent_of_their_mean_size": 25.0}, "RPBE against r²SCAN": {"on_each_member's_sign": {"agree": 7, "disagree": 0}, "on_each_pair's_order": {"agree": 18, "disagree": 0, "too_close_to_tell": 3}, "mean_difference": 0.123, "mean_absolute_difference_as_percent_of_the_mean_size": 27.9, "mean_absolute_difference_in_changes_between_members_as_percent_of_their_mean_size": 19.1}}}, {"quantity": "activation energy of that mover's dilute flux in the easiest direction less the perfect crystal's, in eV (with the segregation energy counted)", "methods_and_checks": [{"for": ["H as an interstitial", "B as an interstitial", "C as an interstitial", "O as an interstitial", "the Co interstitial"], "about": "r²SCAN forms and saddles in the DFT code, from a learned potential's search, with the other methods as single points on those structures, scaled to their own lattices. They're at 0 K, with one defect in a small periodic cell. Each migration barrier counts from the lowest state in its own cell, so a boundary that binds the mover can have a higher one than the crystal and still carry more. A migration barrier leaves out the cost of forming the defect. Antisites weren't sought beside a guest, while one of the host's own defects stands for any small group that was found with that atom less or more. Too few measurements could be compared to pass or fail our migration barriers in conducting compounds. The mean error of r²SCAN was 1.56 eV for 3 loosely measured activation energies of guests in films of TiN (205% of their size, with all of ours too high). Such measurements disagree widely, and a film may have open gaps between its grains. "}, {"for": ["F as an interstitial", "the Si interstitial"], "about": "r²SCAN forms and saddles in the DFT code, from a learned potential's search, with the other methods as single points on those structures, scaled to their own lattices. They're at 0 K, with one defect in a small periodic cell. Each migration barrier counts from the lowest state in its own cell, so a boundary that binds the mover can have a higher one than the crystal and still carry more. A migration barrier leaves out the cost of forming the defect. Antisites weren't sought beside a guest, while one of the host's own defects stands for any small group that was found with that atom less or more. Too few measurements could be compared to pass or fail our migration barriers in conducting compounds. The mean error of r²SCAN was 1.56 eV for 3 loosely measured activation energies of guests in films of TiN (205% of their size, with all of ours too high). Such measurements disagree widely, and a film may have open gaps between its grains. The perfect crystal's energy, from which a segregation energy counts, is corrected to a cell of 324 sites, by r²SCAN's change there, in every method. "}], "members": [{"member": "H as an interstitial", "r²SCAN": -0.15, "PBEsol": -0.28, "RPBE": -0.18}, {"member": "B as an interstitial", "note": "In the perfect crystal its lowest form is B on Co and what that has displaced, which in r²SCAN is 1.61 eV under the lowest listed one with no antisite. For B as an interstitial, at the boundary: its route along [001] passes a form with an atom on another element's site, and such routes weren't sought systematically. For B as an interstitial, in the perfect crystal: its lowest form has an atom on another element's site, and might come apart. Such forms weren't sought systematically, so other cells may have one that was missed. In r²SCAN, at the relaxations' settings, it lies 1.57 eV under the lowest relaxed form with none, from which its barriers would be that much lower. Its routes don't pass that form, so its barriers assume equilibrium between the forms, and leaving it may take more. For B as an interstitial, in the perfect crystal: its route in any direction passes a form with an atom on another element's site, and such routes weren't sought systematically. For B as an interstitial, in the perfect crystal: its lowest form also has Co of the clean cell over 0.7 Å from any site, as when the guest pushes an atom aside or takes its place.", "r²SCAN": -1.74, "PBEsol": -1.63, "RPBE": -1.61}, {"member": "C as an interstitial", "note": "In the perfect crystal its lowest form is C on Co and what that has displaced, which in r²SCAN is 0.90 eV under the lowest listed one with no antisite. For C as an interstitial, in the perfect crystal: its lowest form has an atom on another element's site, and might come apart. Such forms weren't sought systematically, so other cells may have one that was missed. In r²SCAN, at the relaxations' settings, it lies 0.82 eV under the lowest relaxed form with none, from which its barriers would be that much lower. Its routes don't pass that form, so its barriers assume equilibrium between the forms, and leaving it may take more. For C as an interstitial, in the perfect crystal: its lowest form also has Co of the clean cell over 0.7 Å from any site, as when the guest pushes an atom aside or takes its place."}, {"member": "O as an interstitial", "r²SCAN": -1.21, "RPBE": -0.99}, {"member": "F as an interstitial", "note": "For F as an interstitial, at the boundary: its lowest form also has Si of the clean cell over 0.7 Å from any site, as when the guest pushes an atom aside or takes its place. Its routes don't pass that form, so its barriers assume equilibrium between the forms, and leaving it may take more. For F as an interstitial, in the perfect crystal: its lowest form also has Co of the clean cell over 0.7 Å from any site, as when the guest pushes an atom aside or takes its place. Its routes don't pass that form, so its barriers assume equilibrium between the forms, and leaving it may take more.", "r²SCAN": -1.22, "PBEsol": -1.09, "RPBE": -1.06}, {"member": "the Si interstitial", "note": "At the boundary its lowest form is Si on Co and what that has displaced, which in r²SCAN is 0.06 eV under the lowest listed one with no antisite. In the perfect crystal its lowest form is Si on Co and what that has displaced, which in r²SCAN is 0.97 eV under the lowest listed one with no antisite. For the Si interstitial, at the boundary: its lowest form has an atom on another element's site, and might come apart. For the Si interstitial, at the boundary: its route along [001] passes a form with an atom on another element's site, and such routes weren't sought systematically. For the Si interstitial, in the perfect crystal: its lowest form has an atom on another element's site, and might come apart.", "r²SCAN": -2.83, "PBEsol": -2.59, "RPBE": -2.45}, {"member": "the Co interstitial", "r²SCAN": -0.75, "PBEsol": -0.48, "RPBE": -0.56}]}]}